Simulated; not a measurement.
{"material": "P-42₁m BaSe₃(100) on P6₃mc CdS(0001)A", "family": "junctions of semiconductors and insulators", "design": {"substrate": "CdS", "film": "BaSe3", "fit": 1}, "method": "One abrupt interface between two stoichiometric slabs in vacuum, at 0 K, with the film strained to the substrate. Indices are on the axes of each space group's standard setting. Each crystal was relaxed beforehand in r²SCAN+rVV10 in VASP. The learned potential PET-MAD ranked its faces and endings, and with D3 chose the arrangement, and but for magnetic metals and some other magnets set the film's thinning and inner displacements and each slab's far face, which DFT holds as they are. r²SCAN+rVV10 in our DFT code (PAW, 480 eV, dipole correction) relaxed up to 6 Å on each side of the interface, and the same atoms of each slab alone, for up to three pairs of endings. The values are those of the pair with the highest work of separation less the cost of its two cuts, which is the potential's less what the bare slabs gain in DFT. Band edges are those of the unstrained bulk crystals in HSE06, plus any spin–orbit shift from r²SCAN in VASP, lined up by the atoms' potentials in each slab's middle, and followed to the interface along any field there.", "check_against_measurements": {"summary": "The valence offsets were compared with published measurements on 103 pairs, whatever face was measured, and the conduction offsets on 40, many of them derived from measured gaps. They were 0.91 and 0.93 eV off (root mean square). Half of the valence offsets were within 0.38 eV, but 19 missed by over 1 eV, and the worst by 3.9 eV. Sorted afterwards, those with a face that is said to be made neutral by a partly filled plane, or with a warning of a field, did no better than predicting no change, and those with a gap of over 6 eV were about 1.2 eV off. The work and the dipole are unchecked. About a fifth of the library was added after this comparison: most of its magnets, ordered alloys and semimetals, every crystal of over 24 atoms, and those with Pr, Nd or a noble gas.", "properties": {"valence offset": {"bar": "missed, with a mean error in a change of 0.92 eV, against a bar of 0.35 and 1.76 for predicting no change", "least_change_taken_as_resolved": "0.95 eV"}, "conduction offset": {"bar": "missed, with a mean error in a change of 0.70 eV, against a bar of 0.35 and 1.42 for predicting no change", "least_change_taken_as_resolved": "0.95 eV"}}}, "warnings": ["Nothing tests how far the two crystals would react in time, or whether this interface could be grown. Other faces, endings or oxygen contents can give very different values."], "caution": "Some of these results are doubtful; see the notes after them.", "substrate": {"formula": "CdS", "space_group": "P6_3mc", "lattice_lengths_A": [4.149, 4.149, 6.761], "face": "(0001)A", "cells_in_the_ending": 4, "outer_planes_before_relaxing": "S, Cd₄ at 2.5 Å", "on_the_relaxed_bare_face": "each element's outermost atom lies at a depth of 0.0 Å for S and 1.5 Å for Cd", "hse06_gap_eV": 2.19, "r2scan_rvv10_gap_without_spin_orbit_coupling_eV": 1.59, "spin_orbit_coupling_included": true, "bare_ionisation_energy_eV": 6.66, "bare_electron_affinity_eV": 4.47}, "film": {"formula": "BaSe3", "space_group": "P-42_1m", "lattice_lengths_A": [7.308, 7.308, 4.229], "face": "(100)", "cells_in_the_ending": 1, "outer_planes_before_relaxing": "Se, BaSe at 1.4 Å, Se at 2.8 Å", "on_the_relaxed_bare_face": "each element's outermost atom lies at a depth of 0.0 Å for Se and 1.7 Å for Ba", "note": "The lattice lengths are the unstrained crystal's, and the bare levels the strained film's.", "hse06_gap_eV": 1.86, "r2scan_rvv10_gap_without_spin_orbit_coupling_eV": 1.33, "spin_orbit_coupling_included": true, "bare_ionisation_energy_eV": 5.92, "bare_electron_affinity_eV": 4.06}, "fit": "2 cells of BaSe₃(100) on 4 of CdS(0001)A, with [011] along [11-20], in 59.6 Å² and 112 atoms; the film is strained by −1.7% and −1.9% in the plane and +1.8% along its normal", "values": {"valence_offset_eV": 0.17, "conduction_offset_eV": -0.17, "work_of_separation_J_per_m2": 0.83, "shortest_distance_across_A": 2.66, "interface_dipole_eV": -0.57, "alignment": "straddling (type I), with the lower conduction edge in BaSe₃ and the higher valence edge in BaSe₃"}, "standard_errors": {}, "definitions": {"valence_offset_eV": "The film's valence edge less the substrate's.", "conduction_offset_eV": "The film's conduction edge less the substrate's.", "work_of_separation_J_per_m2": "The energy to part the interface into two relaxed slabs, with the film still strained.", "shortest_distance_across_A": "The shortest distance between an atom of the substrate and one of the film.", "interface_dipole_eV": "How far joining raises the film's levels against the substrate's, from where a common vacuum level puts them."}, "search": ["the learned potential PET-MAD, with D3's dispersion, relaxed 32 placings of 2 pairs of endings, and has a work of separation of 0.84 J/m² for this one", "CdS(0001)A is made neutral by a partly filled outer plane, and ends, before relaxing and in 4 cells of its face, in S, Cd₄ at 2.5 Å", "BaSe₃ ends, before relaxing and in one cell of its face, in Se, BaSe at 1.4 Å, Se at 2.8 Å"], "other_endings": ["in the same DFT with CdS ending in Cd₃, S₄ at 0.8 Å, which ranks 0.25 J/m² behind: valence offset +1.13 eV, conduction offset +0.79 eV, dipole +0.97 eV and work of separation 0.54 J/m², with a bare ionisation energy of 6.08 eV for CdS and Se–Cd nearest across (its joined cell's furthest atom, of Ba, moved 2.11 Å; less sure, for a field in a slab and a rearranged joined cell)"], "bonding": "shortest distance across 2.66 Å (Se–Cd, the film's atom first); contacts within 1.17 times their covalent radii and 0.7 Å of both atoms' shortest: Se–Cd 3.4 per nm² at 2.66–2.70 Å, Ba–S 3.4 per nm² at 3.10–3.25 Å", "structure": {"cell_A": [[8.298, 0.0, 0.0], [-4.149, 7.187, 0.0], [0.0, 0.0, 64.0]], "symbols": "S S S Cd Cd Cd Cd S S S S Cd Cd Cd Cd S S S S Cd Cd Cd Cd S S S S Cd Cd Cd Cd S S S S Cd Cd Cd Cd S S S S Cd Cd Cd Cd S S S S Cd Cd Cd Cd S Se Ba Se Se Se Ba Se Se Se Ba Se Se Se Ba Se Se Se Ba Se Se Se Ba Se Se Se Ba Se Se Se Ba Se Se Se Ba Se Se Se Ba Se Se Se Ba Se Se Se Ba Se Se Se Ba Se Se Se Ba Se Se", "substrate_atoms": 56, "positions_from_the_learned_potential_A": [[4.18, 4.82, 7.57], [2.06, 1.14, 7.57], [-0.06, 4.82, 7.57], [2.06, 5.55, 8.55], [3.75, 2.62, 8.55], [-2.09, 5.99, 8.53], [0.37, 2.62, 8.55], [2.07, 6.0, 11.04], [4.15, 2.4, 11.04], [-2.08, 5.99, 11.09], [-0.01, 2.4, 11.04], [6.21, 1.2, 11.87], [4.15, 4.8, 11.87], [2.07, 1.19, 11.87], [-0.02, 4.8, 11.87], [6.22, 1.2, 14.41], [4.15, 4.79, 14.41], [2.07, 1.2, 14.41], [-0.0, 4.79, 14.41], [2.07, 5.99, 15.25], [4.15, 2.4, 15.25], [-2.07, 5.99, 15.25], [-0.0, 2.4, 15.25], [2.07, 5.99, 17.79], [4.15, 2.4, 17.79], [-2.07, 5.99, 17.79], [-0.0, 2.4, 17.79], [6.22, 1.2, 18.63], [4.15, 4.79, 18.63], [2.07, 1.2, 18.63], [-0.0, 4.79, 18.63], [6.22, 1.2, 21.18], [4.15, 4.79, 21.18], [2.07, 1.2, 21.18], [-0.0, 4.79, 21.18], [2.07, 5.99, 22.01], [4.15, 2.4, 22.01], [-2.07, 5.99, 22.01], [-0.0, 2.4, 22.01], [2.07, 5.99, 24.56], [4.15, 2.4, 24.56], [-2.07, 5.99, 24.56], [-0.0, 2.4, 24.56], [6.22, 1.2, 25.58], [4.16, 4.78, 25.38], [2.08, 1.2, 25.37], [0.0, 4.79, 25.2], [6.22, 1.16, 28.17], [4.17, 4.86, 27.92], [2.06, 1.26, 27.91], [-0.22, 4.86, 27.66], [1.91, 5.8, 28.63], [3.85, 2.62, 29.06], [-2.13, 6.1, 28.74], [0.03, 2.58, 28.71], [1.65, 3.87, 30.47], [2.56, 3.68, 56.43], [1.92, 6.4, 54.71], [4.46, 4.13, 55.12], [5.05, 2.27, 53.67], [2.03, 3.91, 52.58], [5.02, 4.63, 51.24], [0.16, 3.46, 51.17], [5.85, 1.72, 49.8], [2.77, 3.58, 48.93], [1.88, 6.43, 47.5], [4.63, 4.01, 47.5], [5.18, 2.17, 46.08], [2.03, 3.9, 45.21], [5.0, 4.64, 43.79], [0.18, 3.47, 43.77], [5.85, 1.72, 42.36], [2.77, 3.58, 41.49], [1.88, 6.43, 40.07], [4.63, 4.01, 40.06], [5.18, 2.17, 38.64], [2.03, 3.9, 37.78], [5.01, 4.63, 36.36], [0.17, 3.48, 36.35], [5.84, 1.66, 34.93], [2.85, 3.54, 34.12], [1.84, 6.29, 32.66], [4.71, 4.0, 32.69], [5.29, 2.19, 31.24], [0.48, 0.08, 56.43], [-0.16, 2.81, 54.71], [2.39, 0.53, 55.12], [-1.17, 5.86, 53.67], [-0.04, 0.32, 52.58], [2.95, 1.04, 51.24], [2.23, 7.05, 51.17], [-0.38, 5.31, 49.8], [-3.45, 7.18, 48.93], [-0.19, 2.84, 47.5], [2.55, 0.42, 47.5], [-1.04, 5.77, 46.08], [-0.05, 0.31, 45.21], [2.92, 1.05, 43.79], [2.25, 7.06, 43.77], [-0.38, 5.31, 42.36], [-3.45, 7.18, 41.49], [-0.19, 2.84, 40.07], [2.55, 0.42, 40.06], [-1.04, 5.77, 38.64], [-0.05, 0.31, 37.78], [2.92, 1.04, 36.35], [2.24, 7.03, 36.36], [-0.37, 5.33, 34.92], [-3.49, 7.14, 34.03], [-0.14, 2.86, 32.79], [2.51, 0.45, 32.6], [-1.09, 5.81, 31.19]], "relaxed_positions_A": [[4.18, 4.82, 7.57], [2.06, 1.14, 7.57], [-0.06, 4.82, 7.57], [2.06, 5.55, 8.55], [3.75, 2.62, 8.55], [-2.09, 5.99, 8.53], [0.37, 2.62, 8.55], [2.07, 6.0, 11.04], [4.15, 2.4, 11.04], [-2.08, 5.99, 11.09], [-0.01, 2.4, 11.04], [6.21, 1.2, 11.87], [4.15, 4.8, 11.87], [2.07, 1.19, 11.87], [-0.02, 4.8, 11.87], [6.22, 1.2, 14.41], [4.15, 4.79, 14.41], [2.07, 1.2, 14.41], [0.0, 4.79, 14.41], [2.07, 5.99, 15.25], [4.15, 2.4, 15.25], [-2.07, 5.99, 15.25], [0.0, 2.4, 15.25], [2.07, 5.99, 17.79], [4.15, 2.4, 17.79], [-2.07, 5.99, 17.79], [0.0, 2.4, 17.79], [6.22, 1.2, 18.63], [4.15, 4.79, 18.63], [2.07, 1.2, 18.63], [0.0, 4.79, 18.63], [6.22, 1.2, 21.18], [4.15, 4.79, 21.18], [2.07, 1.2, 21.18], [0.0, 4.79, 21.18], [2.07, 5.99, 22.01], [4.15, 2.4, 22.01], [-2.07, 5.99, 22.01], [0.0, 2.4, 22.01], [2.07, 5.99, 24.56], [4.15, 2.4, 24.56], [-2.07, 5.99, 24.56], [0.0, 2.4, 24.56], [6.22, 1.2, 25.57], [4.16, 4.78, 25.38], [2.08, 1.2, 25.37], [0.0, 4.79, 25.19], [6.21, 1.16, 28.18], [4.15, 4.86, 27.92], [2.06, 1.26, 27.92], [-0.21, 4.86, 27.66], [1.91, 5.81, 28.65], [3.85, 2.62, 29.07], [-2.12, 6.08, 28.73], [0.03, 2.58, 28.71], [1.66, 3.88, 30.48], [2.54, 3.68, 56.44], [1.9, 6.41, 54.71], [4.44, 4.13, 55.12], [5.04, 2.28, 53.68], [2.01, 3.92, 52.59], [5.0, 4.64, 51.25], [0.14, 3.46, 51.18], [5.83, 1.73, 49.8], [2.75, 3.59, 48.94], [1.87, 6.44, 47.51], [4.61, 4.02, 47.5], [5.16, 2.18, 46.08], [2.01, 3.91, 45.22], [4.98, 4.65, 43.79], [0.16, 3.48, 43.78], [5.83, 1.73, 42.37], [2.75, 3.59, 41.5], [1.87, 6.44, 40.07], [4.61, 4.02, 40.07], [5.16, 2.18, 38.65], [2.01, 3.91, 37.78], [5.0, 4.64, 36.36], [0.15, 3.45, 36.37], [5.85, 1.64, 34.94], [2.87, 3.55, 34.12], [1.84, 6.3, 32.66], [4.73, 4.02, 32.7], [5.27, 2.19, 31.27], [0.46, 0.09, 56.44], [-0.17, 2.82, 54.71], [2.37, 0.54, 55.12], [-1.19, 5.87, 53.68], [-0.06, 0.32, 52.59], [2.93, 1.05, 51.25], [2.22, 7.06, 51.18], [-0.39, 5.32, 49.8], [-3.47, 7.18, 48.94], [-0.21, 2.85, 47.51], [2.53, 0.42, 47.5], [-1.06, 5.78, 46.08], [-0.06, 0.31, 45.22], [2.9, 1.06, 43.79], [2.24, 7.07, 43.78], [-0.39, 5.32, 42.37], [-3.47, 7.18, 41.5], [-0.21, 2.85, 40.07], [2.53, 0.42, 40.07], [-1.06, 5.78, 38.65], [-0.06, 0.31, 37.78], [2.91, 1.05, 36.35], [2.22, 7.0, 36.38], [-0.36, 5.31, 34.95], [-3.47, 7.15, 34.02], [-0.14, 2.87, 32.8], [2.52, 0.48, 32.6], [-1.1, 5.82, 31.21]], "largest_force_eV_per_A": 0.011}, "notes_on_the_results": {"warnings": ["The slab of CdS carries a field, by which its levels are put 0.17 eV higher at the interface than in its middle. The values are less sure for that.", "CdS's bare levels, and so the dipole, are those of its partly filled plane, and may be far from a real surface's. So may the line-up, where the crystals hardly bond.", "The joined cell has rearranged, moving an atom of S in CdS by 2.4 Å, and another search could end elsewhere.", "Alone, the slab of CdS has rearranged, moving an atom of S by 2.5 Å, much as in the joined cell. Its bare levels are that slab's, and the work is measured against it."]}, "run_times": ["structure search with the learned potential PET-MAD and D3 (112 atoms): 247 s on 16 vCPUs (AMD EPYC).", "r²SCAN+rVV10 potentials and edges of a bulk crystal in our DFT code, 2 runs (4 to 8 atoms): 5 to 6 s each on 16 vCPUs (AMD EPYC, Intel Xeon).", "HSE06 band edges of a bulk crystal in our DFT code, 2 runs (4 to 8 atoms): 23 s each on 16 vCPUs (AMD EPYC, Intel Xeon).", "r²SCAN+rVV10 relaxation of a slab in our DFT code, 5 runs (56 to 112 atoms): 35 to 279 s each on 16 vCPUs (AMD EPYC, Intel Xeon).", "r²SCAN+rVV10 single point of a slab in our DFT code, 5 runs (56 to 112 atoms): 48 to 504 s each on 16 vCPUs (AMD EPYC, Intel Xeon)."]}